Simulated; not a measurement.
{"formula": "LiCmF4", "space_group": "I4_1/a", "property": "effective masses", "method": {"name": "r²SCAN without spin–orbit coupling or phonons, as the bare bands' conductivity masses, averaged over each edge's carriers at 300 K", "program": "The DFT code and BoltzTraP2 26.3.1"}, "notes": ["A carrier's mass is the harmonic mean over directions.", "The distance to the next band is the least at one k-point, among the states within 0.1 eV of the edge.", "The moments are held in their order, which a real crystal may have lost at 300 K. Another order, even of nearly the same energy, can halve or double a heavy mass.", "Values are capped at 50 mₑ. A heavier mass is only rough, and the interpolation's noise can make it far too light.", "In reality an actinide's 5f bands are much changed by spin–orbit coupling and by correlation, which are left out, so the figures for any edge that is made of them are only a rough guide.", "Coordinates of k are in the reciprocal axes of the conventional cell.", "The remaining notes are on the crystal's structure and ground state.", "Nearly all the compounds of Cm from which the hull is built are copies of like elements' compounds, so a missing competing phase is likelier than usual.", "The gap of a halide in r²SCAN is typically 25 to 35% too narrow, by our tests.", "With spin–orbit coupling a gap in r²SCAN is usually too narrow, so it needn't be nearer the real one than the gap without.", "r²SCAN can choose the wrong magnetic order, or give one to a crystal that really has none."], "caution": "Some of these results are doubtful; see the notes after them.", "values": {"electron_mass_mₑ": "over 50", "electron_masses_by_direction_mₑ": {"in the ab plane": "over 50", "along c": "over 50"}, "electron_density_of_states_mass_mₑ": "over 50", "conduction_bottom_at": "near k = (0.26, 0.31, 0)", "distance_to_the_next_conduction_band_of_its_spin_eV": 0.0, "hole_mass_mₑ": "over 50", "hole_masses_by_direction_mₑ": {"in the ab plane": "over 50", "along c": "over 50"}, "hole_density_of_states_mass_mₑ": 49, "effective_density_of_valence_states_at_300_K_per_cm3": 8.6e+21, "valence_top_at": "near k = (0.13, 0.39, 1)", "distance_to_the_next_valence_band_of_its_spin_eV": 0.17}, "structure": {"origin_choice": 2, "cell": {"a": 5.263, "c": 11.254}, "sites": [["Li", "4a", 0, 0.25, 0.125], ["Cm", "4b", 0, 0.25, 0.625], ["F", "16f", 0.155, 0.0259, 0.7957]], "relaxed_in": "r²SCAN", "starting_structure": "a guess, made by putting other elements into another crystal's structure, with its cell estimated from like compounds, by learned potentials and a fit to DFT's volumes"}, "ground_state": {"method": "r²SCAN", "program": "dft", "energy_above_hull_meV_per_atom": 18, "magnetic_order": "antiferromagnetic"}, "notes_on_the_results": {"notes": ["The conduction band comes within 0.02 eV of its bottom at a point near k = (0.2, 0.31, 1) too.", "Electrons, whose edge lies at a point near k = (0.26, 0.31, 0): 930 mₑ in the ab plane and 1200 along c, with a harmonic mean of 1000. Their band comes within 0.02 eV of that edge at a point near k = (0.2, 0.31, 1), where the gap counts as direct. Their density-of-states mass, with all bands and valleys, is 87 mₑ. At the edge's own wavevector, the next band of its spin lies 0.02 eV higher. Among the states within 0.1 eV of the edge, that vertical distance falls to zero.", "The valence band comes within 0.02 eV of its top at a point near k = (0.2, 0.31, 1) too.", "Holes, whose edge lies at a point near k = (0.13, 0.39, 1): 330 mₑ in the ab plane and 340 along c, with a harmonic mean of 340. Their band comes within 0.02 eV of that edge at a point near k = (0.2, 0.31, 1), where the gap counts as direct. Their density-of-states mass, with all bands and valleys, is 48.8 mₑ. At the edge's own wavevector, the next band of its spin lies 0.19 eV lower. Among the states within 0.1 eV of the edge, that vertical distance falls to about 0.17 eV.", "HSE06 puts the conduction bottom at Γ, so the electrons' masses may differ from these.", "The remaining notes are on the crystal's structure and ground state.", "The crystal's relaxation began in space group C2/c with 12 atoms in the primitive cell, and ended within 0.03 Å of the higher symmetry of space group I4_1/a."], "on_the_method": {"known_error": "We have no test on magnets or on bands as narrow as its electrons' and holes', whose masses depend strongly on the functional, and whose real carriers often hop as small polarons."}}, "run_times": {"this_property": ["r²SCAN single point with band energies, 5 runs (12 atoms, 245 k-points, spin-polarised): from 34 s (bands at 103 k-points) to 60 s (bands at 320 k-points) on 16 vCPUs, summing to 3.8 min.", "BoltzTraP2, band interpolation and Boltzmann transport (12 atoms, 28 bands, 103 irreducible k-points): 10 s on 4 vCPUs (AMD EPYC).", "Together these used 61 vCPU-minutes."]}}